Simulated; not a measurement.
{"formula": "WPt6Cu", "space_group": "P4/mmm", "property": "plasma frequency and Fermi velocity", "method": {"name": "r²SCAN", "program": "The DFT code and BoltzTraP2 26.3.1", "known_error": "In our tests on 28 metals, its plasma frequencies missed the measured ones by 13% in the median and were mostly too high, most of all in the magnets Fe and FeSn, at 1.7 and 2.6 times the measured."}, "notes": ["BoltzTraP2 interpolated the bands from 7191 irreducible k-points. The sums over the Fermi surface are at 300 K, without spin–orbit coupling. The plasma frequency is Drude's, unscreened. All electrons are taken to have one mean free path λ, which isn't calculated. Correlations that make electrons heavier are left out."], "caution": "The crystal's structure or ground state is in some doubt; see the notes after the results.", "values": {"plasma_frequency_eV": 3.6, "rms_fermi_velocity_1e5_m_per_s": 3.69, "resistivity_times_mean_free_path_1e-16_ohm_m2": 16.0, "lowest_plasma_frequency_eV": 3.37, "highest_plasma_frequency_eV": 3.71, "resistivity_times_mean_free_path_along_best_axis_1e-16_ohm_m2": 15.6, "resistivity_times_mean_free_path_along_worst_axis_1e-16_ohm_m2": 16.9}, "structure": {"cell": {"a": 5.539, "c": 3.867}, "sites": [["W", "1a", 0, 0, 0], ["Pt", "2f", 0, 0.5, 0], ["Pt", "4k", 0.2461, 0.2461, 0.5], ["Cu", "1c", 0.5, 0.5, 0]], "relaxed_in": "r²SCAN", "starting_structure": "a guess, made by putting other elements into another crystal's structure, and relaxing or resizing it with learned potentials"}, "ground_state": {"method": "r²SCAN", "program": "dft", "energy_above_hull_meV_per_atom": 0, "magnetic_order": "none"}, "notes_on_the_results": {"notes": ["The plasma frequency is 3.71 eV in the ab plane and 3.37 along c, with a root mean square of 3.60. On their own k-mesh, these sums have 0.54 states per eV and atom at the Fermi level.", "The resistivity times λ is 15.6 × 10⁻¹⁶ Ω m² in the ab plane and 16.9 along c, with a harmonic mean of 16.0.", "The remaining notes are on the crystal's structure and ground state.", "Learned potentials relaxed some other structures of this formula and put them higher, and DFT didn't calculate them, so one may still be lower."]}, "run_times": {"this_property": ["r²SCAN single point with band energies, 2 runs (8 atoms, 350 k-points): 16 s (bands at 70 k-points) and 24 s (bands at 180 k-points) on 4 vCPUs (AMD EPYC).", "r²SCAN single point with band energies, 17 runs (8 atoms, 350 k-points): from 10 s (bands at 320 k-points) to 22 s (bands at 1,028 k-points) on 16 vCPUs, summing to 4.4 min.", "BoltzTraP2, band interpolation and Boltzmann transport, 5 runs (8 atoms, 9 bands): from 4 s (70 irreducible k-points) to 88 s (2,652 irreducible k-points) on 4 vCPUs (AMD EPYC), summing to 2.2 min.", "BoltzTraP2, band interpolation and Boltzmann transport (8 atoms, 9 bands, 7,191 irreducible k-points): 6.0 min on 32 vCPUs (AMD EPYC).", "Together these used 4.6 vCPU-hours."]}}